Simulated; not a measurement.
{"series": "Paramagnetic C as an interstitial, at the charge 0, with S = 1", "what_changes": "the host or the site, and with them perhaps the atom that holds the spin", "about": "These values are gathered from the members' own records, and the series may have further members that aren't given here. A pair of members is compared in the methods that have both. The methods disagree on it if two put it in opposite orders, each by more than any stated margin, and it's otherwise too close to tell if one is within that margin. Signs are counted likewise. A percentage is null where the mean size is within the margin. Agreement between methods doesn't show that they're right.", "quantities": [{"quantity": "the isotropic hyperfine coupling of ¹³C, in MHz", "methods_and_checks": ["These are calculated by DFT in VASP, in HSE06, a dielectric-dependent PBE0, r²SCAN and PBEsol, all at HSE06's static structure, with no spin–orbit coupling. Even in the hybrids, a small isotropic part can be off by tens of per cent or more for that reason, as each record's tests on radicals show. Each cell has one k-point. For the same spin density a coupling goes as 1/S. Against measured couplings, HSE06's median error in size was 7% for nuclei other than transition-metal guests' own, which passed our check, and 39% for those, which missed it: d³ and d⁵ ions were too small, and the d⁷ and d⁸ ions of Co, Ni and Cu too large."], "members": [{"member": "C_i(0) in wurtzite AlN", "note": "another state is close", "HSE06": 10.0, "DD-PBE0": 9.19, "r²SCAN": 35.3}, {"member": "C_i(0) in zinc-blende GaAs", "note": "another state is close", "HSE06": 42.8, "DD-PBE0": 34.4, "r²SCAN": 81.8}, {"member": "C_i(0) in β-Si₃N₄", "HSE06": -20.0, "DD-PBE0": -20.0, "r²SCAN": -16.0, "PBEsol": -16.1}]}, {"quantity": "the net spin in the space that is nearer to the guest than to any other atom, in electrons", "methods_and_checks": ["These are calculated by DFT in VASP, in HSE06, a dielectric-dependent PBE0, r²SCAN and PBEsol, all at HSE06's static structure, with no spin–orbit coupling. Even in the hybrids, a small isotropic part can be off by tens of per cent or more for that reason, as each record's tests on radicals show. Each cell has one k-point. For the same spin density a coupling goes as 1/S. Against measured couplings, HSE06's median error in size was 7% for nuclei other than transition-metal guests' own, which passed our check, and 39% for those, which missed it: d³ and d⁵ ions were too small, and the d⁷ and d⁸ ions of Co, Ni and Cu too large."], "members": [{"member": "C_i(0) in wurtzite AlN", "note": "another state is close", "HSE06": 0.802, "DD-PBE0": 0.801, "r²SCAN": 0.801, "PBEsol": 0.755}, {"member": "C_i(0) in zinc-blende GaAs", "note": "another state is close", "HSE06": 0.792, "DD-PBE0": 0.743, "r²SCAN": 0.792, "PBEsol": 0.689}, {"member": "C_i(0) in β-Si₃N₄", "HSE06": 0.112, "DD-PBE0": 0.112, "r²SCAN": 0.108, "PBEsol": 0.138}], "agreement": {"margin": 0.02, "all methods": {"on_each_member's_sign": {"agree": 3, "disagree": 0}, "on_each_pair's_order": {"agree": 2, "disagree": 0, "too_close_to_tell": 1}}, "DD-PBE0 against HSE06": {"on_each_member's_sign": {"agree": 3, "disagree": 0}, "on_each_pair's_order": {"agree": 2, "disagree": 0, "too_close_to_tell": 1}, "mean_difference": -0.0167, "mean_absolute_difference_as_percent_of_the_mean_size": 2.9, "mean_absolute_difference_in_changes_between_members_as_percent_of_their_mean_size": 7.1}, "r²SCAN against HSE06": {"on_each_member's_sign": {"agree": 3, "disagree": 0}, "on_each_pair's_order": {"agree": 2, "disagree": 0, "too_close_to_tell": 1}, "mean_difference": -0.00167, "mean_absolute_difference_as_percent_of_the_mean_size": 0.3, "mean_absolute_difference_in_changes_between_members_as_percent_of_their_mean_size": 0.6}, "PBEsol against HSE06": {"on_each_member's_sign": {"agree": 3, "disagree": 0}, "on_each_pair's_order": {"agree": 2, "disagree": 0, "too_close_to_tell": 1}, "mean_difference": -0.0413, "mean_absolute_difference_as_percent_of_the_mean_size": 10.3, "mean_absolute_difference_in_changes_between_members_as_percent_of_their_mean_size": 18.7}}}]}